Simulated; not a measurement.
{"series": "Core-level shifts of the host's atoms around a guest on a site of O next to a vacancy of O in cuprite Cu₂O", "what_changes": "the guest and the charge, and with them at times the shape or the kind of site", "about": "These values are gathered from the members' own records, and the series may have further members that aren't given here. A pair of members is compared in the methods that have both. The methods disagree on it if two put it in opposite orders, each by more than any stated margin, and it's otherwise too close to tell if one is within that margin. Signs are counted likewise. A percentage is null where the mean size is within the margin. Agreement between methods doesn't show that they're right.", "quantities": [{"quantity": "the Cu 2p shift of the defect's own Cu, or else of the one whose bonds it changes most, or if our count of bonds finds none, of the one within 5.5 Å that has the largest initial-state shift, against its own site in the perfect crystal (or, if it's on none, the mean of the sites), in eV", "methods_and_checks": ["Each is a ΔSCF shift in VASP, with a whole core hole, on r²SCAN's structure in a cell of 120 sites, and is positive for a higher binding energy. A small v is a vacancy. This method missed its lab check: r²SCAN's shifts of hosts' atoms were a mean 56% off those measured for the same bonds at surfaces, at interfaces and in films, mostly too large at charged defects and too small at neutral ones, and its shifts of guests were 89% off. That of Si–H in silicon had the wrong sign, and no metal's line was checked."], "members": [{"member": "Cl_O–v_O(+1)", "note": "The Cu is on or near a site of its own, 1.2 Å from the nearest part of the defect, and has 1 Cl at 2.28 Å and 3 Cu at 2.38 to 2.39 Å.", "r²SCAN": 0.85, "HSE06": 0.97, "PBEsol": 0.77}, {"member": "Cl_O–v_O(-1)", "note": "The Cu is part of the defect itself, on no site of Cu's own or sharing one, and has 1 Cl at 2.15 Å and 5 Cu at 2.34 to 2.65 Å.", "r²SCAN": -0.32, "HSE06": -0.31, "PBEsol": -0.33}, {"member": "N_O–v_O(-1)", "note": "The Cu is on or near a site of its own, 1.4 Å from the nearest part of the defect, and has 1 O at 1.95 Å and 3 Cu at 2.44 Å.", "r²SCAN": -0.57, "HSE06": -0.6, "PBEsol": -0.58}], "agreement": {"margin": 0.1, "all methods": {"on_each_member's_sign": {"agree": 3, "disagree": 0}, "on_each_pair's_order": {"agree": 3, "disagree": 0}}, "HSE06 against r²SCAN": {"on_each_member's_sign": {"agree": 3, "disagree": 0}, "on_each_pair's_order": {"agree": 3, "disagree": 0}, "mean_difference": 0.0333, "mean_absolute_difference_as_percent_of_the_mean_size": 9.2, "mean_absolute_difference_in_changes_between_members_as_percent_of_their_mean_size": 10.6}, "PBEsol against r²SCAN": {"on_each_member's_sign": {"agree": 3, "disagree": 0}, "on_each_pair's_order": {"agree": 3, "disagree": 0}, "mean_difference": -0.0333, "mean_absolute_difference_as_percent_of_the_mean_size": 5.7, "mean_absolute_difference_in_changes_between_members_as_percent_of_their_mean_size": 4.9}}}, {"quantity": "the O 1s shift of any O that is bonded to H, or else of the defect's own O, or else of the one whose bonds it changes most, or if our count of bonds finds none, of the one within 5.5 Å that has the largest initial-state shift, against its own site in the perfect crystal (or, if it's on none, the mean of the sites), in eV", "methods_and_checks": ["Each is a ΔSCF shift in VASP, with a whole core hole, on r²SCAN's structure in a cell of 120 sites, and is positive for a higher binding energy. A small v is a vacancy. This method missed its lab check: r²SCAN's shifts of hosts' atoms were a mean 56% off those measured for the same bonds at surfaces, at interfaces and in films, mostly too large at charged defects and too small at neutral ones, and its shifts of guests were 89% off. That of Si–H in silicon had the wrong sign, and no metal's line was checked."], "members": [{"member": "Cl_O–v_O(+1)", "note": "The O is on or near a site of its own, 3.6 Å from the nearest part of the defect, and has 4 Cu at 1.83 to 1.85 Å. It was chosen for its initial-state shift.", "r²SCAN": 0.52, "HSE06": 0.56, "PBEsol": 0.51}, {"member": "Cl_O–v_O(-1)", "note": "The O is on or near a site of its own, 4.2 Å from the nearest part of the defect, and has 4 Cu at 1.82 to 1.90 Å. It was chosen for its initial-state shift.", "r²SCAN": -1.06, "HSE06": -1.16, "PBEsol": -1.0}, {"member": "N_O–v_O(-1)", "note": "The O is on or near a site of its own, 3.4 Å from the nearest part of the defect, and has 4 Cu at 1.84 to 1.95 Å. It was chosen for its initial-state shift.", "r²SCAN": -0.8, "HSE06": -0.83, "PBEsol": -0.78}], "agreement": {"margin": 0.1, "all methods": {"on_each_member's_sign": {"agree": 3, "disagree": 0}, "on_each_pair's_order": {"agree": 3, "disagree": 0}}, "HSE06 against r²SCAN": {"on_each_member's_sign": {"agree": 3, "disagree": 0}, "on_each_pair's_order": {"agree": 3, "disagree": 0}, "mean_difference": -0.03, "mean_absolute_difference_as_percent_of_the_mean_size": 7.1, "mean_absolute_difference_in_changes_between_members_as_percent_of_their_mean_size": 8.9}, "PBEsol against r²SCAN": {"on_each_member's_sign": {"agree": 3, "disagree": 0}, "on_each_pair's_order": {"agree": 3, "disagree": 0}, "mean_difference": 0.0233, "mean_absolute_difference_as_percent_of_the_mean_size": 3.8, "mean_absolute_difference_in_changes_between_members_as_percent_of_their_mean_size": 4.4}}}]}